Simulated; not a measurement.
{"formula": "Mg2(OH)3Cl", "space_group": "Pnma", "property": "orbital make-up of the electronic states", "method": {"name": "r²SCAN, with Löwdin's projections of the states", "program": "our DFT code", "known_error": "In our tests on 61 crystals, our DFT code and VASP agreed within 0.05 eV on a centre and 1 point on a share nine times in ten, but another choice of orbitals often changes a share by 10 to 60% of itself, and typically moves a centre by 0.1 eV, or by 0.3 for an early metal's d and 0.7 for a metal's p."}, "notes": ["Our DFT code projects the states on free atoms' orbitals, made orthogonal by Löwdin's method, and our own script averages over energy, so counts and shares are approximate.", "A shell's centre is the mean energy of the middle 80% of its filled states, over all its element's atoms, and its marks are the means around their 10% and 90% points. Its count includes its share of the bonds, so a formally empty shell has one too.", "What a shell has below the lowest energy that is counted, as in the 2s bands of N, O and F, is left out, so its count can be short.", "Energies are from the valence-band top, and states are counted down to −12 eV. A shell may have gaps between its marks, so its centre is a mean and needn't be a level. Weight in a distant band can pull a mark far out, and the centre too.", "The shares of the highest filled and the lowest empty state are means over any states that are degenerate with them. Those within 0.3 eV can differ, since a flatter band nearby can outweigh that state.", "The remaining notes are on the crystal's structure and ground state.", "The gap in r²SCAN is typically 20 to 30% too narrow, by our tests."], "caution": "Some of these results are doubtful; see the notes after them.", "structure": {"cell": {"a": 6.229, "b": 6.881, "c": 9.184}, "sites": [["Mg", "4a", 0, 0, 0], ["Mg", "4c", 0.2027, 0.25, 0.2433], ["O", "4c", 0.1793, 0.25, 0.0182], ["O", "8d", 0.0498, 0.5561, 0.7833], ["H", "4c", 0.3161, 0.25, 0.9694], ["H", "8d", 0.066, 0.0553, 0.7208], ["Cl", "4c", 0.1864, 0.25, 0.5361]], "relaxed_in": "r²SCAN", "starting_structure": "a guess, made by putting other elements into another crystal's structure, and relaxing or resizing it with learned potentials"}, "values": {"filled_shells": {"O 2p": {"electrons_per_atom": 5.3, "centre_eV": -1.81, "lower_mark_eV": -4.9, "upper_mark_eV": -0.2}, "H 1s": {"electrons_per_atom": 0.3, "centre_eV": -4.64, "lower_mark_eV": -5.7, "upper_mark_eV": -3.4}, "Cl 3p": {"electrons_per_atom": 5.7, "centre_eV": -1.17, "lower_mark_eV": -2.6, "upper_mark_eV": -0.3}}, "shares_within_0.3_eV_of_the_valence_band_top_percent": {"O 2p": 86, "Cl 3p": 13, "the rest": 1}, "shares_within_0.3_eV_of_the_conduction_band_bottom_percent": {"H 1s": 24, "O 2p": 2, "Cl 3p": 1, "the rest": 72}, "shares_of_the_highest_filled_state_percent": {"O 2p": 97, "Cl 3p": 1, "the rest": 1}, "shares_of_the_lowest_empty_state_percent": {"H 1s": 24, "O 2p": 1, "the rest": 75}}, "ground_state": {"method": "r²SCAN", "program": "our DFT code", "energy_above_hull_meV_per_atom": 0, "magnetic_order": "none"}, "notes_on_the_results": {"notes": ["The rest of the states lies in shells that aren't named, such as most elements' outer s, or in no orbital, as between the atoms. At the conduction-band bottom it is so large that the named shells are a poor description. Most metals' empty p shells aren't projected on, so their neighbours' counts and shares take in part of that weight."]}, "run_times": {"this_property": ["Our DFT code, r²SCAN single point with density of states (36 atoms, 48 k-points, 432-point k-mesh for the density of states): 59 s on 16 vCPUs (Intel Xeon)."]}}